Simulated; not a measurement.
{"series": "Adsorption of the compounds MCl4 on bare monoclinic ZrO₂(-111)", "what_changes": "the central atom M", "about": "These values are gathered from the members' own records, and the series may have further members that aren't given here. A pair of members is compared in the methods that have both. The methods disagree on it if two put it in opposite orders, each by more than any stated margin, and it's otherwise too close to tell if one is within that margin. Signs are counted likewise. A percentage is null where the mean size is within the margin. Agreement between methods doesn't show that they're right.", "quantities": [{"quantity": "adsorption energy, in eV", "methods_and_checks": ["Plane-wave PAW DFT, with one adsorbate in a periodic slab's cell. A learned potential proposed the poses, r²SCAN+rVV10 relaxed the best, and the other functionals took its lowest structure, which they relaxed again on metals and left as it was elsewhere, so another form may be lower in them. Each value is for the lowest structure found in which the adsorbate stays whole, counted from the clean slab and the free adsorbate, and is negative for binding. A member that reacted in every start, or in effect in its lowest structure, is missing. Reactions weren't searched for and no barrier was calculated, so a member with no remark on a lower product may be only metastable too. Members can also differ in their cell, as each one's coverage shows, and unlike surfaces in their slab's thickness and in how fully they're ended."], "members": [{"member": "SiCl4", "note": "0.8 per nm²; Si bonded to the surface's O at 1.68 Å; the search also met a lower product of a reaction, at -2.92 eV in r²SCAN+rVV10; its class is unchecked against measurements", "r²SCAN+rVV10": -1.73, "rev-vdW-DF2": -1.43, "RPBE-D3": -1.14, "HSE06-D3": -2.04, "ωB97M-V": -1.87}, {"member": "TiCl4", "note": "0.8 per nm²; Ti bonded to the surface's O at 1.74 Å; its class is unchecked against measurements", "r²SCAN+rVV10": -3.05, "rev-vdW-DF2": -2.56, "RPBE-D3": -2.27, "HSE06-D3": -3.39, "ωB97M-V": -3.29}, {"member": "GeCl4", "note": "0.8 per nm²; Cl bonded to the surface's Zr at 2.61 Å; the search also met a lower product of a reaction, at -2.49 eV in r²SCAN+rVV10; its class is unchecked against measurements", "r²SCAN+rVV10": -1.77, "rev-vdW-DF2": -1.42, "RPBE-D3": -1.15, "HSE06-D3": -2.01, "ωB97M-V": -1.87}, {"member": "SnCl4", "note": "0.8 per nm²; Sn bonded to the surface's O at 1.95 Å; its class is unchecked against measurements", "r²SCAN+rVV10": -2.76, "rev-vdW-DF2": -2.29, "RPBE-D3": -1.96, "HSE06-D3": -2.94, "ωB97M-V": -2.85}, {"member": "HfCl4", "note": "0.8 per nm²; Hf bonded to the surface's O at 1.99 Å, with 1 Hf–Cl bond much stretched; its class is unchecked against measurements; its own record has a doubt", "r²SCAN+rVV10": -3.42, "rev-vdW-DF2": -2.88, "RPBE-D3": -2.45, "HSE06-D3": -3.71, "ωB97M-V": -3.7}], "agreement": {"margin": 0.05, "all methods": {"on_each_member's_sign": {"agree": 5, "disagree": 0}, "on_each_pair's_order": {"agree": 9, "disagree": 0, "too_close_to_tell": 1}}, "rev-vdW-DF2 against r²SCAN+rVV10": {"on_each_member's_sign": {"agree": 5, "disagree": 0}, "on_each_pair's_order": {"agree": 9, "disagree": 0, "too_close_to_tell": 1}, "mean_difference": 0.43, "mean_absolute_difference_as_percent_of_the_mean_size": 16.9, "mean_absolute_difference_in_changes_between_members_as_percent_of_their_mean_size": 13.3}, "RPBE-D3 against r²SCAN+rVV10": {"on_each_member's_sign": {"agree": 5, "disagree": 0}, "on_each_pair's_order": {"agree": 9, "disagree": 0, "too_close_to_tell": 1}, "mean_difference": 0.752, "mean_absolute_difference_as_percent_of_the_mean_size": 29.5, "mean_absolute_difference_in_changes_between_members_as_percent_of_their_mean_size": 20.2}, "HSE06-D3 against r²SCAN+rVV10": {"on_each_member's_sign": {"agree": 5, "disagree": 0}, "on_each_pair's_order": {"agree": 9, "disagree": 0, "too_close_to_tell": 1}, "mean_difference": -0.272, "mean_absolute_difference_as_percent_of_the_mean_size": 10.7, "mean_absolute_difference_in_changes_between_members_as_percent_of_their_mean_size": 8.4}, "ωB97M-V against r²SCAN+rVV10": {"on_each_member's_sign": {"agree": 5, "disagree": 0}, "on_each_pair's_order": {"agree": 9, "disagree": 0, "too_close_to_tell": 1}, "mean_difference": -0.17, "mean_absolute_difference_as_percent_of_the_mean_size": 6.7, "mean_absolute_difference_in_changes_between_members_as_percent_of_their_mean_size": 11.2}}}]}